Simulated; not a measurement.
{"formula": "FrCr5Te8", "space_group": "C2/m", "property": "band gap", "method": {"name": "HSE06, without phonons or spin–orbit coupling", "program": "dft", "known_error": "In our tests HSE06 and r²SCAN disagreed on which magnets are half-metals, as on Co₂MnSi and Co₂FeSi, and we have no test of one spin's gap against measurement."}, "notes": ["HSE06 exaggerates a metal's splitting of the spins, and can make a half-metal of one that really has no such gap, or no moments.", "The calculation keeps the crystal's symmetry, so it could miss a gap that needs orbitals or charges to order, or atoms to pair.", "The remaining notes are on the crystal's structure and ground state.", "Nearly all the compounds of Fr from which the hull is built are copies of like elements' compounds, so a missing competing phase is likelier than usual.", "r²SCAN+rVV10 can give a metal moments that are too large, or that the real one lacks, and can choose the wrong order.", "r²SCAN's large moments on Cr made several metals' volumes over 5% too large in our tests."], "values": {"band_gap_eV": 0.0, "gap_of_one_spin_eV": 1.47}, "structure": {"cell": {"a": 20.507, "b": 3.999, "c": 9.754, "beta": 104.16}, "sites": [["Fr", "2a", 0, 0, 0], ["Cr", "2d", 0, 0.5, 0.5], ["Cr", "4i", 0.1604, 0, 0.4867], ["Cr", "4i", 0.2041, 0, 0.8315], ["Te", "4i", 0.0736, 0, 0.6575], ["Te", "4i", 0.2604, 0, 0.3413], ["Te", "4i", 0.3286, 0, 0.0082], ["Te", "4i", 0.4102, 0, 0.6661]], "relaxed_in": "r²SCAN+rVV10", "starting_structure": "a guess, made by putting other elements into another crystal's structure, with its cell estimated from like compounds, by learned potentials and a fit to DFT's volumes"}, "ground_state": {"method": "r²SCAN+rVV10", "program": "dft", "energy_above_hull_meV_per_atom": 0, "band_gap_eV": 0.0, "band_gap_with_spin_orbit_eV": 0.0, "magnetic_order": "ferromagnetic"}, "notes_on_the_results": {"notes": ["It is a half-metal in HSE06: the minority spin has a gap of 1.47 eV, with the Fermi level about 0.2 eV above the gap's lower edge.", "In r²SCAN+rVV10 it isn't a half-metal."]}, "run_times": {"this_property": ["HSE06 single point with band energies, 2 runs (14 atoms, 15 k-points, bands at 4 k-points, spin-polarised): 33 to 42 s each on 32 vCPUs (Intel Xeon).", "PBEsol+U single point, 6 runs (14 atoms, 10 k-points, spin-polarised): 31 to 66 s each on 4 vCPUs (Intel Xeon), summing to 5.2 min.", "PBEsol+U search for the lowest filling of the orbitals (14 atoms, 10 k-points, spin-polarised, light settings): 4.6 min on 4 vCPUs (Intel Xeon).", "Together these used 79 vCPU-minutes."]}}